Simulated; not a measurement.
{"subject": "Diffusion of B as an interstitial along the Σ11 (113)[1-10] symmetric tilt boundary of NiSi2 (fluorite)", "series": ["Interstitials diffusing along the Σ11 (113)[1-10] symmetric tilt boundary of NiSi2 (fluorite), in which the moving element changes", "Diffusion of B as an interstitial along grain boundaries of NiSi2 (fluorite), in which the boundary changes"], "method": "Plane-wave PAW r²SCAN, at a cutoff of 480 eV, with no spin–orbit coupling, zero-point energy, tunnelling or entropy. The periodic cell has 126 sites and one defect, 8.5 Å from its images. Its size is fixed, as are the atoms at its second boundary, 11.7 Å away. The perfect crystal's cell has 96 sites, and meshes that are about as dense. A learned potential proposed the defect's forms and the hops between them, some of several atoms at once, within about 4.5 Å of the boundary. An optimiser of ours then relaxed on r²SCAN's forces the forms that might be lowest, and the forms and saddles of the lowest routes, aiming at 0.03 eV/Å, on 5 k-points and with a Gaussian smearing of 0.25 eV. Those runs had no spin. Hops in which atoms pass from site to site in a ring round the cell, or that take an antisite about half its width from the rest of the defect, were left out. Each relaxed hop was traced from end to end, in steps that move no atom by more than about 1 Å, so a short one may have no points but its ends and its top. No frequencies were calculated. Each energy is a single point on 35 k-points, with a search for lower electronic states, extrapolated from a smearing of 0.15 eV. There the program solves a few k-points and interpolates to the rest, and the search's trials take a coarser mesh. The other methods are such single points on r²SCAN's deciding structures, on 35 k-points, scaled to their own volume of NiSi2: PBEsol (360 eV, lengths × 1.0007) and RPBE (360 eV, lengths × 1.0174). Lengths, charges and moments are r²SCAN's. A route is a chain of hops that carries B on without end, at least partly along the named direction, and its migration barrier is its highest point over that defect's lowest form. Each migration barrier counts from the lowest state in its own cell, so where the boundary binds the mover it can have a higher one than the crystal and still carry more.", "known_errors": "In random cases without a gap, a second search, twice as hard and on another potential, changed the easiest direction's value by 0.03 eV on average (2% of the mean value), and by over 0.1 eV in 4 of 32, and the other direction's by 0.02 eV on average (1% of the mean value), and by over 0.1 eV in 3 of 32. In tests, mostly of metals' grain boundaries, a new search in a cell of about twice the area changed the easiest direction's value by 0.15 eV on average (8% of the mean value), and by over 0.1 eV in 7 of 12, and the other direction's by 0.13 eV on average (6% of the mean value), and by over 0.1 eV in 3 of 11. One ordered boundary or interface at 0 K isn't a real one, which is more disordered and has many routes. ", "lab_check": "Too few measurements could be compared to pass or fail our migration barriers in conducting compounds. The mean error of r²SCAN was 1.56 eV for 3 loosely measured activation energies of guests in films of TiN (205% of their size, with all of ours too high). Such measurements disagree widely, and a film may have open gaps between its grains.", "clean_boundary": {"method": "r²SCAN", "crystal": "fluorite", "sigma": 11, "disorientation_deg": 50.48, "energy_J_m2": 0.734, "excess_volume_A": 0.31, "work_of_separation_J_m2": 2.15, "roomiest_hole_radius_A": 2.31, "roomiest_hole_radius_in_the_bulk_A": 2.33, "repeat_in_coincidence_cells": 1, "found_by": "A search of 2,707 trials on interatomic potentials, ranked by the learned PET-MAD, varied the grains' slide, the boundary's number of atoms and its repeat, at the crystal's composition. r²SCAN relaxed the lowest candidates, and this is the lowest of those that ended soundly, or the simplest that ties with it.", "parted_faces": "That work of separation is to the faces that its cut leaves. "}, "doubts": ["Some of these results are doubtful; see the notes after them."], "in_the_perfect_crystal": [{"defect": "B as an interstitial", "searched": {"PET-MAD": {"starts": 31, "forms": 5, "paths": 154}, "r²SCAN": {"forms": 5, "paths": 6, "further_tops_looked_at": 20}}, "forms": [{"form": "A", "B": {"neighbours_A": {"Ni": [1.9], "Si": [2.05, 2.05, 2.05, 2.06]}, "next_atom_beyond_those_A": 3.09, "Voronoi_volume_A3": 10.6, "Bader_charge_e": -1.68}, "atoms_between_sites": ["B", "Ni"], "host_atoms_well_off_their_sites": 1, "over_the_lowest_form_eV": {"r²SCAN": 0.0}}, {"form": "B", "B": {"neighbours_A": {"Ni": [1.89], "Si": [1.92, 1.92, 2.09, 2.09]}, "next_atom_beyond_those_A": 2.98, "Voronoi_volume_A3": 10.3, "Bader_charge_e": -1.97}, "over_the_lowest_form_eV": {"r²SCAN": 0.1}}, {"form": "C", "B": {"neighbours_A": {"Si": [1.93, 1.93, 2.42, 2.43, 2.46, 2.46], "Ni": [2.17, 2.18]}, "next_atom_beyond_those_A": 2.98, "Voronoi_volume_A3": 9.7, "Bader_charge_e": -1.61}, "over_the_lowest_form_eV": {"r²SCAN": 0.16}}], "main_hops": [{"hop": 1, "between_forms": ["B", "B"], "atoms_that_move_A": [["B", 1.91], ["Ni", 0.92]], "B_at_the_top": {"neighbours_A": {"Ni": [1.89], "Si": [1.91, 1.98, 1.98, 2.13]}, "next_atom_beyond_those_A": 3.07, "Voronoi_volume_A3": 10.1, "Bader_charge_e": -2.05}, "top_over_its_two_ends_eV": {"r²SCAN": [0.02, 0.02]}, "top_over_the_lowest_form_eV": {"r²SCAN": 0.12}}], "lowest_route_in_any_direction": {"hops_in_a_repeat": 3, "repeat_A": 3.8, "highest_hop": 2, "migration_barrier_eV": {"r²SCAN": 0.16, "PBEsol": 0.15, "RPBE": 0.18}}}], "at_the_boundary": [{"defect": "B as an interstitial", "searched": {"PET-MAD": {"starts": 83, "forms": 49, "paths": 482}, "r²SCAN": {"forms": 16, "paths": 12, "further_tops_looked_at": 36}}, "forms": [{"form": "A", "B": {"height_A": 1.17, "neighbours_A": {"Si": [1.96, 2.27, 2.4, 2.42], "Ni": [2.11, 2.15, 2.34]}, "next_atom_beyond_those_A": 3.1, "Voronoi_volume_A3": 11.9, "Bader_charge_e": -0.84}, "atoms_between_sites": ["B", "Si", "Si", "Si", "Si", "Si"], "host_atoms_well_off_their_sites": 5, "over_the_lowest_form_eV": {"r²SCAN": 0.0}}, {"form": "B", "B": {"height_A": 1.17, "neighbours_A": {"Si": [1.95, 2.27, 2.38, 2.43], "Ni": [2.11, 2.15, 2.34]}, "next_atom_beyond_those_A": 3.11, "Voronoi_volume_A3": 11.9, "Bader_charge_e": -0.84}, "atoms_between_sites": ["B", "Si", "Si", "Si"], "host_atoms_well_off_their_sites": 3, "over_the_lowest_form_eV": {"r²SCAN": 0.01}}, {"form": "C", "B": {"height_A": 0.0, "neighbours_A": {"Si": [1.92, 2.11, 2.2, 2.2], "Ni": [2.17, 2.17, 2.41]}, "next_atom_beyond_those_A": 3.23, "Voronoi_volume_A3": 10.4, "Bader_charge_e": -1.24}, "atoms_between_sites": ["B", "Si", "Si", "Si", "Si"], "host_atoms_well_off_their_sites": 4, "over_the_lowest_form_eV": {"r²SCAN": 0.08}}, {"form": "D", "B": {"height_A": 1.17, "neighbours_A": {"Si": [1.95, 2.26, 2.47, 2.47], "Ni": [2.08, 2.11, 2.44]}, "next_atom_beyond_those_A": 3.03, "Voronoi_volume_A3": 12.2, "Bader_charge_e": -0.79}, "atoms_between_sites": ["B", "Si", "Si", "Si", "Si", "Si"], "host_atoms_well_off_their_sites": 5, "over_the_lowest_form_eV": {"r²SCAN": 0.12}}, {"form": "E", "B": {"height_A": 0.03, "neighbours_A": {"Si": [1.93, 2.18, 2.21, 2.23], "Ni": [2.09, 2.13]}, "next_atom_beyond_those_A": 2.67, "Voronoi_volume_A3": 10.7, "Bader_charge_e": -1.08}, "antisites": ["B on Si"], "atoms_between_sites": ["Si", "Si", "Si", "Si", "Si"], "host_atoms_well_off_their_sites": 5, "over_the_lowest_form_eV": {"r²SCAN": 0.19}}, {"form": "F", "B": {"height_A": 0.03, "neighbours_A": {"Si": [1.93, 2.18, 2.21, 2.23], "Ni": [2.1, 2.14]}, "next_atom_beyond_those_A": 2.67, "Voronoi_volume_A3": 10.7, "Bader_charge_e": -1.08}, "atoms_between_sites": ["B", "Si", "Si"], "host_atoms_well_off_their_sites": 2, "over_the_lowest_form_eV": {"r²SCAN": 0.19}}, {"form": "G", "B": {"height_A": 0.9, "neighbours_A": {"Si": [1.96, 1.98, 2.22, 2.35], "Ni": [2.03, 2.28]}, "next_atom_beyond_those_A": 3.05, "Voronoi_volume_A3": 11.2, "Bader_charge_e": -1.39}, "atoms_between_sites": ["B", "Si"], "host_atoms_well_off_their_sites": 1, "over_the_lowest_form_eV": {"r²SCAN": 0.27}}, {"form": "H", "B": {"height_A": 0.03, "neighbours_A": {"Si": [1.94, 2.07, 2.11, 2.11], "Ni": [2.16, 2.18, 2.38]}, "next_atom_beyond_those_A": 2.96, "Voronoi_volume_A3": 9.6, "Bader_charge_e": -1.54}, "atoms_between_sites": ["B", "Si", "Si", "Si"], "host_atoms_well_off_their_sites": 3, "over_the_lowest_form_eV": {"r²SCAN": 0.89}}, {"form": "I", "B": {"height_A": 0.0, "neighbours_A": {"Ni": [1.94], "Si": [1.97, 2.04, 2.04]}, "next_atom_beyond_those_A": 2.86, "Voronoi_volume_A3": 11.8}, "atoms_between_sites": ["B", "Ni"], "host_atoms_well_off_their_sites": 1, "over_the_lowest_form_eV": {"r²SCAN": 1.34}}, {"form": "J", "B": {"height_A": 0.0, "neighbours_A": {"Si": [2.01, 2.01, 2.01], "Ni": [2.1, 2.1]}, "next_atom_beyond_those_A": 2.87, "Voronoi_volume_A3": 10.6, "Bader_charge_e": -1.63}, "over_the_lowest_form_eV": {"r²SCAN": 1.39}}], "main_hops": [{"hop": 1, "between_forms": ["A", "C"], "atoms_that_move_A": [["B", 1.64], ["Si", 1.06]], "B_at_the_top": {"height_A": 0.46, "neighbours_A": {"Si": [1.86, 2.11, 2.16], "Ni": [1.92]}, "next_atom_beyond_those_A": 2.53, "Voronoi_volume_A3": 12.1, "Bader_charge_e": -1.22}, "top_over_its_two_ends_eV": {"r²SCAN": [1.07, 0.99]}, "top_over_the_lowest_form_eV": {"r²SCAN": 1.07}}, {"hop": 2, "between_forms": ["E", "D"], "atoms_that_move_A": [["B", 1.65], ["Si", 1.08]], "B_at_the_top": {"height_A": 0.97, "neighbours_A": {"Ni": [1.84], "Si": [1.88]}, "next_atom_beyond_those_A": 2.25, "Voronoi_volume_A3": 12.9, "Bader_charge_e": -0.9}, "top_over_its_two_ends_eV": {"r²SCAN": [1.0, 1.07]}, "top_over_the_lowest_form_eV": {"r²SCAN": 1.19}}, {"hop": 3, "between_forms": ["F", "H"], "atoms_that_move_A": [["Si", 1.39], ["Si", 1.31], ["Si", 0.82]], "Si_at_the_top": {"height_A": 0.02, "neighbours_A": {"B": [2.09], "Ni": [2.34, 2.37, 2.5], "Si": [2.49, 2.51, 2.62]}, "next_atom_beyond_those_A": 3.04, "Voronoi_volume_A3": 15.2, "Bader_charge_e": 0.45}, "top_over_its_two_ends_eV": {"r²SCAN": [1.09, 0.39]}, "top_over_the_lowest_form_eV": {"r²SCAN": 1.29}}, {"hop": 4, "between_forms": ["I", "G"], "atoms_that_move_A": [["B", 2.4], ["Si", 1.06]], "B_at_the_top": {"height_A": 0.37, "neighbours_A": {"Si": [1.91, 2.01, 2.25], "Ni": [1.93]}, "next_atom_beyond_those_A": 2.54, "Voronoi_volume_A3": 11.2}, "top_over_its_two_ends_eV": {"r²SCAN": [0.09, 1.15]}, "top_over_the_lowest_form_eV": {"r²SCAN": 1.42}}, {"hop": 5, "between_forms": ["H", "E"], "atoms_that_move_A": [["B", 1.51], ["Si", 1.14], ["Si", 0.96], ["Si", 0.83]], "B_at_the_top": {"height_A": 0.01, "neighbours_A": {"Ni": [2.02, 2.03], "Si": [2.02, 2.13, 2.14, 2.17, 2.39]}, "next_atom_beyond_those_A": 3.06, "Voronoi_volume_A3": 8.9, "Bader_charge_e": -1.32}, "top_over_its_two_ends_eV": {"r²SCAN": [0.64, 1.35]}, "top_over_the_lowest_form_eV": {"r²SCAN": 1.53}}, {"hop": 6, "between_forms": ["G", "J"], "atoms_that_move_A": [["B", 2.63], ["Si", 0.96]], "B_at_the_top": {"height_A": 0.39, "neighbours_A": {"Ni": [1.98], "Si": [2.03, 2.12, 2.18, 2.2]}, "next_atom_beyond_those_A": 2.64, "Voronoi_volume_A3": 10.7, "Bader_charge_e": -1.29}, "top_over_its_two_ends_eV": {"r²SCAN": [2.03, 0.91]}, "top_over_the_lowest_form_eV": {"r²SCAN": 2.3}}, {"hop": 7, "between_forms": ["I", "J"], "atoms_that_move_A": [["B", 2.25], ["Ni", 0.86]], "B_at_the_top": {"height_A": 0.08, "neighbours_A": {"Ni": [1.89], "Si": [1.91, 1.94]}, "next_atom_beyond_those_A": 2.42, "Voronoi_volume_A3": 12.4, "Bader_charge_e": -1.23}, "top_over_its_two_ends_eV": {"r²SCAN": [1.02, 0.97]}, "top_over_the_lowest_form_eV": {"r²SCAN": 2.36}}], "lowest_route_along_[1-10]": {"hops_in_a_repeat": 6, "repeat_A": {"[1-10]": 3.81, "[33-2]": 0.0}, "highest_hop": 5, "migration_barrier_eV": {"r²SCAN": 1.53, "PBEsol": 1.27, "RPBE": 1.06}}, "lowest_route_along_[33-2]": {"hops_in_a_repeat": 3, "repeat_A": {"[1-10]": 1.9, "[33-2]": 6.32}, "highest_hop": 7, "migration_barrier_eV": {"r²SCAN": 2.36, "PBEsol": 2.29, "RPBE": 1.91}}}], "result": {"in the perfect crystal": {"migration_barrier_eV": {"r²SCAN": 0.16, "PBEsol": 0.15, "RPBE": 0.18}}, "along [1-10]": {"migration_barrier_eV": {"r²SCAN": 1.53, "PBEsol": 1.27, "RPBE": 1.06}}, "along [33-2]": {"migration_barrier_eV": {"r²SCAN": 2.36, "PBEsol": 2.29, "RPBE": 1.91}}, "segregation_energy_eV_negative_if_bound": {"r²SCAN": -3.28, "PBEsol": -3.08, "RPBE": -2.65}, "easiest_top_over_the_lowest_state_in_the_perfect_crystal_eV": {"r²SCAN": -1.75, "PBEsol": -1.81, "RPBE": -1.59}, "easiest_direction_less_the_perfect_crystal_eV": {"r²SCAN": 1.37, "PBEsol": 1.12, "RPBE": 0.87}, "agreement": "The methods agree on the sign. In r²SCAN, PBEsol and RPBE the migration barrier is higher along the boundary. They span 0.50 eV, or 36% of the largest.", "with_the_segregation_energy_counted": {"about": "That difference plus the segregation energy is the change in the activation energy of the flux that this defect carries, while it's dilute and in equilibrium with the perfect crystal. A strongly bound one soon fills its sites, and then gains less. Another defect may carry more.", "easiest_direction_less_the_perfect_crystal_eV": {"r²SCAN": -1.9, "PBEsol": -1.96, "RPBE": -1.78}, "agreement": "The methods agree on the sign. In r²SCAN, PBEsol and RPBE that flux has a lower activation energy along the boundary. They span 0.18 eV, or 9% of the largest."}, "log10_rates": {"about": "The common logarithm of (kT/h) exp(−E/kT), per second, with that migration barrier as E. The prefactor is assumed, and entropies and correlation are left out, so it may be off by a few powers of ten. It's for a defect that is already there.", "at_100_C": {"easiest direction": {"r²SCAN": -7.8, "PBEsol": -4.3, "RPBE": -1.4, "spread": 6.4}, "perfect crystal": {"r²SCAN": 10.7, "PBEsol": 10.9, "RPBE": 10.5, "spread": 0.4}}, "at_400_C": {"easiest direction": {"r²SCAN": 1.7, "PBEsol": 3.6, "RPBE": 5.2, "spread": 3.5}, "perfect crystal": {"r²SCAN": 11.9, "PBEsol": 12.0, "RPBE": 11.8, "spread": 0.2}}}}, "structures": {"of": "B as an interstitial, at the boundary, relaxed in r²SCAN", "cell_A": [[5.7128, -6.3158, 0.0], [5.7128, 6.3158, 0.0], [0.0, 0.0, 23.3645]], "boundary_at_z_A": 11.68, "symbols": "Si Ni Si Si Ni Ni Si Si Ni Si Si Ni Ni Si Si Ni Si Si Ni Ni Si Si Si Ni Si Si Ni Si Si Ni Si Si Ni Si Si Ni Si Si Si Ni Si Ni Si Si Ni Si Si Ni Si Si Ni Si Si Ni Si Si Si Si Ni Si Si Ni Si Si Ni Si Si Ni Si Si Ni Si Si Si Ni Si Ni Si Si Ni Si Si Ni Si Si Ni Si Si Ni Si Si Si Si Ni Si Si Ni Si Si Ni Si Si Ni Si Si Ni Si Si Si Ni Si Ni Si Si Ni Si Si Ni Si Si Ni Si Si Ni Si Si B", "lowest_form_A": [[1.29, 2.95, 0.0], [1.74, 0.5, 0.0], [3.23, 4.45, 0.0], [5.58, 6.23, 1.33], [1.96, 3.96, 1.94], [1.96, 3.96, 21.42], [5.58, 6.23, 22.03], [5.1, 2.95, 0.0], [5.55, 0.5, 0.0], [7.04, 4.45, 0.0], [9.38, 6.23, 1.33], [5.77, 3.96, 1.94], [5.77, 3.96, 21.42], [9.38, 6.23, 22.03], [8.91, 2.95, 0.0], [9.36, 0.5, 0.0], [10.85, 4.45, 0.0], [13.19, 6.23, 1.33], [9.58, 3.96, 1.94], [9.58, 3.96, 21.42], [13.19, 6.23, 22.03], [1.87, 1.62, 2.09], [3.84, 3.43, 3.07], [3.79, 1.08, 3.36], [1.9, 5.12, 3.87], [1.89, 0.52, 4.57], [3.81, 4.58, 5.16], [3.8, 2.27, 5.37], [1.9, 4.0, 6.34], [1.88, 1.7, 6.55], [3.81, 5.74, 7.14], [3.78, 1.14, 7.76], [1.88, 5.19, 8.36], [1.9, 2.83, 8.67], [3.81, 4.61, 9.57], [3.91, 2.32, 9.66], [0.0, -0.02, 10.39], [1.36, 1.96, 11.72], [3.35, 3.27, 11.67], [3.72, 5.72, 11.64], [-0.07, 0.11, 13.01], [3.91, 2.41, 13.69], [3.79, 4.73, 13.78], [1.92, 2.92, 14.73], [1.9, 5.29, 15.03], [3.8, 1.22, 15.59], [3.8, 5.83, 16.27], [1.89, 1.77, 16.82], [1.9, 4.07, 17.03], [3.8, 2.32, 18.02], [3.8, 4.63, 18.23], [1.9, 0.57, 18.79], [1.9, 5.15, 19.51], [3.79, 1.1, 20.02], [3.84, 3.45, 20.3], [1.87, 1.63, 21.28], [5.68, 1.62, 2.09], [7.65, 3.43, 3.06], [7.6, 1.07, 3.36], [5.71, 5.12, 3.86], [5.71, 0.52, 4.57], [7.62, 4.58, 5.14], [7.61, 2.26, 5.35], [5.72, 4.02, 6.32], [5.72, 1.7, 6.56], [7.62, 5.76, 7.11], [7.62, 1.13, 7.78], [5.74, 5.21, 8.35], [5.76, 2.88, 8.62], [7.64, 4.68, 9.64], [7.61, 2.3, 9.75], [3.8, 0.16, 10.34], [5.71, 1.88, 12.45], [8.27, 3.49, 11.73], [7.62, 5.95, 11.7], [3.76, 0.18, 13.03], [7.56, 2.44, 13.63], [7.59, 4.79, 13.79], [5.74, 2.99, 14.83], [5.7, 5.31, 15.05], [7.62, 1.24, 15.56], [7.62, 5.83, 16.26], [5.71, 1.76, 16.84], [5.71, 4.09, 17.07], [7.62, 2.32, 18.02], [7.62, 4.63, 18.23], [5.71, 0.56, 18.8], [5.71, 5.15, 19.52], [7.6, 1.1, 20.02], [7.65, 3.46, 20.3], [5.68, 1.63, 21.28], [9.48, 1.62, 2.09], [11.45, 3.43, 3.06], [11.41, 1.08, 3.35], [9.52, 5.12, 3.86], [9.51, 0.52, 4.57], [11.42, 4.58, 5.14], [11.41, 2.27, 5.35], [9.52, 4.01, 6.31], [9.52, 1.68, 6.56], [11.41, 5.75, 7.11], [11.43, 1.16, 7.83], [9.51, 5.19, 8.34], [9.51, 2.86, 8.58], [11.38, 4.66, 9.62], [11.38, 2.31, 9.82], [7.49, 0.03, 10.34], [9.46, 1.54, 10.91], [10.68, 3.53, 11.73], [11.36, 5.92, 11.67], [7.61, 0.14, 13.01], [11.46, 2.42, 13.58], [11.43, 4.77, 13.78], [9.53, 2.92, 14.72], [9.52, 5.28, 15.03], [11.42, 1.26, 15.54], [11.42, 5.82, 16.26], [9.51, 1.76, 16.82], [9.52, 4.07, 17.03], [11.42, 2.32, 18.02], [11.43, 4.63, 18.22], [9.51, 0.56, 18.79], [9.52, 5.15, 19.51], [11.41, 1.1, 20.01], [11.45, 3.46, 20.3], [9.48, 1.63, 21.28], [5.71, 1.63, 10.51]], "top_of_the_easiest_route_A": [[1.29, 2.95, 0.0], [1.74, 0.5, 0.0], [3.23, 4.45, 0.0], [5.58, 6.23, 1.33], [1.96, 3.96, 1.94], [1.96, 3.96, 21.42], [5.58, 6.23, 22.03], [5.1, 2.95, 0.0], [5.55, 0.5, 0.0], [7.04, 4.45, 0.0], [9.38, 6.23, 1.33], [5.77, 3.96, 1.94], [5.77, 3.96, 21.42], [9.38, 6.23, 22.03], [8.91, 2.95, 0.0], [9.36, 0.5, 0.0], [10.85, 4.45, 0.0], [13.19, 6.23, 1.33], [9.58, 3.96, 1.94], [9.58, 3.96, 21.42], [13.19, 6.23, 22.03], [1.86, 1.62, 2.09], [3.84, 3.44, 3.06], [3.8, 1.08, 3.35], [1.9, 5.13, 3.86], [1.9, 0.53, 4.57], [3.81, 4.6, 5.14], [3.81, 2.29, 5.34], [1.91, 4.03, 6.32], [1.92, 1.72, 6.53], [3.82, 5.8, 7.1], [3.8, 1.18, 7.84], [1.91, 5.26, 8.31], [1.95, 2.91, 8.59], [3.8, 4.7, 9.56], [3.8, 2.37, 9.77], [-0.05, 0.11, 10.33], [1.53, 1.78, 11.73], [4.52, 3.63, 11.68], [3.79, 5.88, 11.68], [-0.06, 0.11, 13.04], [3.76, 2.37, 13.58], [3.79, 4.7, 13.79], [1.93, 2.91, 14.78], [1.9, 5.26, 15.05], [3.79, 1.18, 15.52], [3.81, 5.79, 16.27], [1.9, 1.72, 16.83], [1.9, 4.03, 17.05], [3.8, 2.29, 18.02], [3.8, 4.6, 18.23], [1.9, 0.53, 18.8], [1.89, 5.13, 19.5], [3.79, 1.08, 20.02], [3.84, 3.44, 20.3], [1.86, 1.62, 21.27], [5.68, 1.62, 2.09], [7.65, 3.44, 3.06], [7.61, 1.09, 3.36], [5.72, 5.13, 3.86], [5.7, 0.53, 4.57], [7.62, 4.6, 5.15], [7.61, 2.29, 5.36], [5.71, 4.02, 6.32], [5.7, 1.71, 6.54], [7.62, 5.78, 7.11], [7.61, 1.2, 7.84], [5.71, 5.21, 8.32], [5.71, 2.86, 8.61], [7.59, 4.68, 9.58], [7.56, 2.28, 9.87], [3.74, -0.02, 10.43], [6.07, 1.43, 11.67], [6.9, 3.6, 11.68], [7.49, 5.78, 11.69], [3.74, -0.02, 12.93], [7.55, 2.28, 13.5], [7.58, 4.67, 13.79], [5.69, 2.85, 14.74], [5.7, 5.2, 15.04], [7.59, 1.2, 15.53], [7.61, 5.78, 16.26], [5.69, 1.71, 16.81], [5.71, 4.01, 17.05], [7.6, 2.28, 18.0], [7.62, 4.59, 18.22], [5.7, 0.53, 18.79], [5.71, 5.13, 19.5], [7.6, 1.09, 20.0], [7.64, 3.44, 20.3], [5.68, 1.62, 21.28], [9.48, 1.62, 2.09], [11.45, 3.44, 3.06], [11.41, 1.08, 3.36], [9.52, 5.12, 3.86], [9.51, 0.55, 4.59], [11.42, 4.6, 5.15], [11.42, 2.29, 5.36], [9.52, 4.03, 6.35], [9.52, 1.74, 6.58], [11.41, 5.77, 7.12], [11.44, 1.17, 7.8], [9.51, 5.22, 8.37], [9.52, 2.85, 8.71], [11.45, 4.61, 9.55], [11.55, 2.32, 9.72], [7.61, -0.05, 10.36], [9.02, 1.86, 11.69], [10.96, 3.24, 11.68], [11.39, 5.51, 11.68], [7.6, -0.05, 13.0], [11.52, 2.32, 13.66], [11.43, 4.61, 13.81], [9.5, 2.85, 14.66], [9.5, 5.22, 14.99], [11.43, 1.16, 15.57], [11.4, 5.77, 16.25], [9.5, 1.74, 16.78], [9.52, 4.03, 17.02], [11.4, 2.29, 18.0], [11.42, 4.6, 18.22], [9.51, 0.54, 18.78], [9.51, 5.13, 19.5], [11.4, 1.08, 20.0], [11.45, 3.44, 20.3], [9.48, 1.62, 21.27], [3.92, 1.7, 11.68]]}, "notes_on_the_results": {"doubts": ["For B as an interstitial, at the boundary: its route along [1-10] passes a form with an atom on another element's site, and such routes weren't sought systematically.", "For B as an interstitial, at the boundary: its lowest form also has Si of the clean cell over 0.7 Å from any site, as when the guest pushes an atom aside or takes its place.", "For B as an interstitial, in the perfect crystal: its lowest form also has Ni of the clean cell over 0.7 Å from any site, as when the guest pushes an atom aside or takes its place. Its routes don't pass that form, so its barriers assume equilibrium between the forms, and leaving it may take more."]}, "run_times": ["search for forms and paths on the learned potential PET-MAD (127 atoms): 4,864 s on 16 vCPUs (Intel Xeon).", "r²SCAN relaxations of forms, paths and saddles in the DFT code, 15 runs (127 atoms): 10 to 134 s each on one H100.", "force constants on the learned potential PET-MAD, from which DFT's optimiser starts, 12 runs (127 atoms): 35 to 186 s each on 8 vCPUs (AMD EPYC, Intel Xeon).", "search for forms and paths on the learned potential PET-MAD, 23 runs (97 to 127 atoms): 2 to 1,412 s each on 8 vCPUs (AMD EPYC, Intel Xeon).", "r²SCAN single point, with a search for lower electronic states, in the DFT code, 17 runs (127 atoms): 29 to 51 s each on one H100.", "PBEsol stresses of the perfect crystal, for its lattice, in the DFT code (3 atoms): 6 s on 16 vCPUs (AMD EPYC).", "PBEsol single point, with a search for lower electronic states, in the DFT code, 4 runs (127 atoms): 17 to 22 s each on one H100.", "RPBE stresses of the perfect crystal, for its lattice, in the DFT code (3 atoms): 6 s on 16 vCPUs (AMD EPYC).", "RPBE single point, with a search for lower electronic states, in the DFT code, 4 runs (127 atoms): 17 to 19 s each on one H100.", "r²SCAN single point, with a search for lower electronic states, in the DFT code (126 atoms): 26 s on one H200.", "PBEsol single point, with a search for lower electronic states, in the DFT code, 8 runs (96 to 126 atoms): 174 to 327 s each on 8 vCPUs (AMD EPYC, AMD EPYC 9755, Intel Xeon).", "RPBE single point, with a search for lower electronic states, in the DFT code, 8 runs (96 to 126 atoms): 187 to 335 s each on 8 vCPUs (AMD EPYC, AMD EPYC 9755, Intel Xeon).", "r²SCAN relaxations of forms, paths and saddles in the DFT code, 16 runs (97 atoms): 53 to 2,184 s each on 8 vCPUs (AMD EPYC, AMD EPYC 9755).", "r²SCAN single point, with a search for lower electronic states, in the DFT code, 7 runs (96 to 97 atoms): 488 to 622 s each on 8 vCPUs (AMD EPYC, AMD EPYC 9755)."]}